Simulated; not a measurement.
{"series": "W clusters on monolayer MoS₂", "what_changes": "the number of atoms", "about": "These values are gathered from the members' own records, and the series may have further members that aren't given here. A pair of members is compared in the methods that have both. The methods disagree on it if two put it in opposite orders, each by more than any stated margin, and it's otherwise too close to tell if one is within that margin. Signs are counted likewise. A percentage is null where the mean size is within the margin. Agreement between methods doesn't show that they're right.", "quantities": [{"quantity": "heaped less flat, for the whole cluster (positive if flat is lower), in eV", "methods_and_checks": ["Slab DFT in our DFT code, on the lowest flat and heaped clusters that a search with learned potentials and DFT found. Each semilocal method relaxed those, and any hybrid's or VASP's values are single points. A positive binding is a gain. One that breaks or much stretches a bond of the slab counts as reacted, and is used only where no other was found, or where most clusters react. A cluster is heaped if an atom sits on top of others, or stands over 1.2 Å above one and clearly further from the slab, so an upright one counts. Any other is called flat, and can be tilted, puckered or even three-dimensional. Either may be a saddle. This method missed our own marks against measurements. In r²SCAN+rVV10, dimers' binding on metals had a median error of 47% (0.09 eV; always guessing the measured median gives 34%), too strong in 6 of 14, with the right sign in 10 of 11 changes over 0.1 eV. Lone atoms' binding, nearly all on metals, had a median error of 26% (0.53 eV; always guessing the measured median gives 15%), too strong in 21 of 26, with the right sign in 48 of 62 changes over 0.1 eV. Whether the flat cluster of six is the lower gave the observed wetting in 50 of 59 pairs, and wrongly said 'wets' in 9 and 'does not wet' in 0, while guessing that metals alone are wetted gets 50. No nitride, silica or passivated face was among these. The search can miss a form's lowest cluster, and the slab, its mesh or a sheet's cell can be too small. A search of twice the effort from another seed, on 25 random pairs whose surface mostly stays intact, ended over 0.1 eV lower for 8 of 129 structures and as much higher for 1 (by at most 1.2 eV, or 11% of that one's binding against free atoms). It found 6 forms that the first hadn't, and missed 3. With a denser mesh (and a metal one layer thicker) or a wider sheet, the binding per atom of 12 clusters of four against free atoms moved by at most 0.09 eV (2%). Heaped less flat moved by at most 0.11 eV (10% of its mean size), but for one case whose new search missed the lowest heap, by 2.0 eV."], "members": [{"member": "2 atoms", "note": "A reacted structure lies 3.8 eV lower in r²SCAN+rVV10. Its own record lists doubts.", "r²SCAN+rVV10": 0.67, "HSE06+D3(BJ)": 0.81}, {"member": "3 atoms", "note": "A reacted structure lies 3.1 eV lower in r²SCAN+rVV10. Its own record lists doubts.", "r²SCAN+rVV10": 0.14, "PBEsol": -0.02, "rev-vdW-DF2": -0.37}, {"member": "4 atoms", "note": "Its flat form's atoms differ in height by 0.9 Å, so that form isn't a level layer. A reacted structure lies 4.3 eV lower in r²SCAN+rVV10. Its own record lists doubts.", "r²SCAN+rVV10": -1.21, "PBEsol": -1.23, "rev-vdW-DF2": -1.2, "HSE06+D3(BJ)": -0.88}, {"member": "5 atoms", "note": "Its flat form's atoms differ in height by 1.1 Å, so that form isn't a level layer. A reacted structure lies 0.6 eV lower in r²SCAN+rVV10. Its own record lists doubts.", "r²SCAN+rVV10": -2.3, "PBEsol": -2.47, "rev-vdW-DF2": -2.41}, {"member": "6 atoms", "note": "A reacted structure lies 2.2 eV lower in r²SCAN+rVV10. Its own record lists doubts.", "r²SCAN+rVV10": -3.32, "PBEsol": -3.6, "rev-vdW-DF2": -3.02, "HSE06+D3(BJ)": -2.9}], "agreement": {"margin": 0.05, "all methods": {"on_each_member's_sign": {"agree": 4, "disagree": 1}, "on_each_pair's_order": {"agree": 8, "disagree": 0}}, "PBEsol against r²SCAN+rVV10": {"on_each_member's_sign": {"agree": 3, "disagree": 0, "too_close_to_tell": 1}, "on_each_pair's_order": {"agree": 6, "disagree": 0}, "mean_difference": -0.158, "mean_absolute_difference_as_percent_of_the_mean_size": 9.0, "mean_absolute_difference_in_changes_between_members_as_percent_of_their_mean_size": 6.9}, "rev-vdW-DF2 against r²SCAN+rVV10": {"on_each_member's_sign": {"agree": 3, "disagree": 1}, "on_each_pair's_order": {"agree": 6, "disagree": 0}, "mean_difference": -0.0775, "mean_absolute_difference_as_percent_of_the_mean_size": 13.3, "mean_absolute_difference_in_changes_between_members_as_percent_of_their_mean_size": 22.2}, "HSE06+D3(BJ) against r²SCAN+rVV10": {"on_each_member's_sign": {"agree": 3, "disagree": 0}, "on_each_pair's_order": {"agree": 3, "disagree": 0}, "mean_difference": 0.297, "mean_absolute_difference_as_percent_of_the_mean_size": 17.1, "mean_absolute_difference_in_changes_between_members_as_percent_of_their_mean_size": 7.0}}}, {"quantity": "binding of the last atom, against a lone adatom, in eV", "methods_and_checks": ["Slab DFT in our DFT code, on the lowest flat and heaped clusters that a search with learned potentials and DFT found. Each semilocal method relaxed those, and any hybrid's or VASP's values are single points. A positive binding is a gain. One that breaks or much stretches a bond of the slab counts as reacted, and is used only where no other was found, or where most clusters react. A cluster is heaped if an atom sits on top of others, or stands over 1.2 Å above one and clearly further from the slab, so an upright one counts. Any other is called flat, and can be tilted, puckered or even three-dimensional. Either may be a saddle. This method missed our own marks against measurements. In r²SCAN+rVV10, dimers' binding on metals had a median error of 47% (0.09 eV; always guessing the measured median gives 34%), too strong in 6 of 14, with the right sign in 10 of 11 changes over 0.1 eV. Lone atoms' binding, nearly all on metals, had a median error of 26% (0.53 eV; always guessing the measured median gives 15%), too strong in 21 of 26, with the right sign in 48 of 62 changes over 0.1 eV. Whether the flat cluster of six is the lower gave the observed wetting in 50 of 59 pairs, and wrongly said 'wets' in 9 and 'does not wet' in 0, while guessing that metals alone are wetted gets 50. No nitride, silica or passivated face was among these. The search can miss a form's lowest cluster, and the slab, its mesh or a sheet's cell can be too small. A search of twice the effort from another seed, on 25 random pairs whose surface mostly stays intact, ended over 0.1 eV lower for 8 of 129 structures and as much higher for 1 (by at most 1.2 eV, or 11% of that one's binding against free atoms). It found 6 forms that the first hadn't, and missed 3. With a denser mesh (and a metal one layer thicker) or a wider sheet, the binding per atom of 12 clusters of four against free atoms moved by at most 0.09 eV (2%). Heaped less flat moved by at most 0.11 eV (10% of its mean size), but for one case whose new search missed the lowest heap, by 2.0 eV."], "members": [{"member": "2 atoms", "note": "A reacted structure lies 3.8 eV lower in r²SCAN+rVV10. Its own record lists doubts.", "r²SCAN+rVV10": 2.75, "HSE06+D3(BJ)": 2.65}, {"member": "3 atoms", "note": "A reacted structure lies 3.1 eV lower in r²SCAN+rVV10. Its own record lists doubts.", "r²SCAN+rVV10": 3.31}, {"member": "4 atoms", "note": "Its flat form's atoms differ in height by 0.9 Å, so that form isn't a level layer. A reacted structure lies 4.3 eV lower in r²SCAN+rVV10. Its own record lists doubts.", "r²SCAN+rVV10": 4.7}, {"member": "5 atoms", "note": "Its flat form's atoms differ in height by 1.1 Å, so that form isn't a level layer. A reacted structure lies 0.6 eV lower in r²SCAN+rVV10. Its own record lists doubts.", "r²SCAN+rVV10": 3.76}, {"member": "6 atoms", "note": "A reacted structure lies 2.2 eV lower in r²SCAN+rVV10. Its own record lists doubts.", "r²SCAN+rVV10": 4.81}]}, {"quantity": "energy per atom over the bulk metal, in eV", "methods_and_checks": ["Slab DFT in our DFT code, on the lowest flat and heaped clusters that a search with learned potentials and DFT found. Each semilocal method relaxed those, and any hybrid's or VASP's values are single points. A positive binding is a gain. One that breaks or much stretches a bond of the slab counts as reacted, and is used only where no other was found, or where most clusters react. A cluster is heaped if an atom sits on top of others, or stands over 1.2 Å above one and clearly further from the slab, so an upright one counts. Any other is called flat, and can be tilted, puckered or even three-dimensional. Either may be a saddle. This method missed our own marks against measurements. In r²SCAN+rVV10, dimers' binding on metals had a median error of 47% (0.09 eV; always guessing the measured median gives 34%), too strong in 6 of 14, with the right sign in 10 of 11 changes over 0.1 eV. Lone atoms' binding, nearly all on metals, had a median error of 26% (0.53 eV; always guessing the measured median gives 15%), too strong in 21 of 26, with the right sign in 48 of 62 changes over 0.1 eV. Whether the flat cluster of six is the lower gave the observed wetting in 50 of 59 pairs, and wrongly said 'wets' in 9 and 'does not wet' in 0, while guessing that metals alone are wetted gets 50. No nitride, silica or passivated face was among these. The search can miss a form's lowest cluster, and the slab, its mesh or a sheet's cell can be too small. A search of twice the effort from another seed, on 25 random pairs whose surface mostly stays intact, ended over 0.1 eV lower for 8 of 129 structures and as much higher for 1 (by at most 1.2 eV, or 11% of that one's binding against free atoms). It found 6 forms that the first hadn't, and missed 3. With a denser mesh (and a metal one layer thicker) or a wider sheet, the binding per atom of 12 clusters of four against free atoms moved by at most 0.09 eV (2%). Heaped less flat moved by at most 0.11 eV (10% of its mean size), but for one case whose new search missed the lowest heap, by 2.0 eV."], "members": [{"member": "2 atoms", "note": "A reacted structure lies 3.8 eV lower in r²SCAN+rVV10. Its own record lists doubts.", "r²SCAN+rVV10": 5.06}, {"member": "3 atoms", "note": "A reacted structure lies 3.1 eV lower in r²SCAN+rVV10. Its own record lists doubts.", "r²SCAN+rVV10": 4.41, "PBEsol": 4.31, "rev-vdW-DF2": 4.18}, {"member": "4 atoms", "note": "Its flat form's atoms differ in height by 0.9 Å, so that form isn't a level layer. A reacted structure lies 4.3 eV lower in r²SCAN+rVV10. Its own record lists doubts.", "r²SCAN+rVV10": 3.74, "PBEsol": 3.55, "rev-vdW-DF2": 3.43}, {"member": "5 atoms", "note": "Its flat form's atoms differ in height by 1.1 Å, so that form isn't a level layer. A reacted structure lies 0.6 eV lower in r²SCAN+rVV10. Its own record lists doubts.", "r²SCAN+rVV10": 3.53, "PBEsol": 3.33, "rev-vdW-DF2": 3.24}, {"member": "6 atoms", "note": "A reacted structure lies 2.2 eV lower in r²SCAN+rVV10. Its own record lists doubts.", "r²SCAN+rVV10": 3.21, "PBEsol": 3.04, "rev-vdW-DF2": 2.96}], "agreement": {"margin": 0.04, "all methods": {"on_each_member's_sign": {"agree": 4, "disagree": 0}, "on_each_pair's_order": {"agree": 6, "disagree": 0}}, "PBEsol against r²SCAN+rVV10": {"on_each_member's_sign": {"agree": 4, "disagree": 0}, "on_each_pair's_order": {"agree": 6, "disagree": 0}, "mean_difference": -0.165, "mean_absolute_difference_as_percent_of_the_mean_size": 4.4, "mean_absolute_difference_in_changes_between_members_as_percent_of_their_mean_size": 8.4}, "rev-vdW-DF2 against r²SCAN+rVV10": {"on_each_member's_sign": {"agree": 4, "disagree": 0}, "on_each_pair's_order": {"agree": 6, "disagree": 0}, "mean_difference": -0.27, "mean_absolute_difference_as_percent_of_the_mean_size": 7.3, "mean_absolute_difference_in_changes_between_members_as_percent_of_their_mean_size": 7.3}}}]}